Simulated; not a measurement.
{"formula": "GaRhS3", "space_group": "Pnma", "property": "phonon spectrum", "method": {"name": "harmonic phonons by finite displacements in r²SCAN", "program": "The DFT code for the forces and phonopy 4.13 for the interpolation, with our own scripts for the force constants and sums", "known_error": "In our tests of r²SCAN on insulators without moments, the highest optical frequency at Γ, without any longitudinal shift, was typically 1.3% from the measured one (91 crystals) and the entropy at 298 K 1.2% (62), with nine in ten within about 6 and 4%, but one soft polar mode was 30% too low."}, "notes": ["The force constants are from frozen waves at 8 distinct wavevectors, on a superlattice that is at least 7 Å across.", "The LO–TO splitting is from Born charges and ε∞ found by perturbation theory with r²SCAN.", "The optical frequencies at Γ are without the shift of the longitudinal modes.", "On a superlattice under 10 Å across the displacements may be off by 5% or more, since it has few of the long waves on which they rest.", "The sums over the modes are given whether or not the crystal survives to each temperature, and leave out anharmonicity and thermal expansion.", "An instability between the calculated wavevectors could be missed, as could a weak one to a uniform strain.", "The Debye temperature is that of a Debye spectrum with the same mean frequency, and can lie far from the usual one, which rests on the sound waves.", "The dispersion's lines are in the reciprocal axes of the conventional cell, and run from Γ up to the wave that doubles the primitive cell. A point with * is interpolated, which is least sure for the lowest branches, and can make a real mode imaginary. At ζ = 0 the longitudinal modes have their shift for that direction. On a superlattice under 10 Å across, a low mode with * can be off by half or more, as one was in our test of HfVGe.", "Wavevectors q are in the reciprocal axes of the conventional cell.", "The remaining notes are on the crystal's structure and ground state.", "The gap in r²SCAN is typically 20 to 30% too narrow, by our tests."], "structure": {"cell": {"a": 9.698, "b": 3.613, "c": 11.928}, "sites": [["Ga", "4c", 0.2435, 0.25, 0.204], ["Rh", "4c", 0.4058, 0.25, 0.8928], ["S", "4c", 0.2586, 0.25, 0.3941], ["S", "4c", 0.3997, 0.25, 0.6901], ["S", "4c", 0.4351, 0.25, 0.0913]], "relaxed_in": "r²SCAN", "starting_structure": "a guess, made by putting other elements into another crystal's structure, and relaxing or resizing it with learned potentials"}, "values": {"has_imaginary_modes": false, "highest_frequency_cm-1": 417, "optical_frequencies_at_gamma_cm-1": [31, 55, 65, 71, 73, 79, 80, 99, 104, 110, 121, 121, 122, 141, 144, 152, 158, 171, 188, 210, 214, 260, 263, 264, 264, 266, 268, 271, 272, 296, 297, 297, 299, 306, 308, 319, 322, 322, 323, 326, 328, 333, 339, 342, 342, 344, 345, 346, 352, 363, 372, 375, 382, 395, 407, 411, 416], "highest_longitudinal_frequency_at_gamma_cm-1": 417, "frequencies_at_zone_boundary_cm-1": {"q = (1/2, 0, 1/2)": [29, 29, 36, 36, 56, 56, 61, 61, 69, 69, 112, 112, 124, 124, 125, 125, 142, 142, 151, 151, 175, 175, 218, 218, 264, 264, 266, 266, 266, 266, 271, 271, 298, 298, 298, 298, 306, 306, 323, 323, 324, 324, 325, 325, 339, 339, 339, 339, 344, 344, 349, 349, 371, 371, 373, 373, 407, 407, 416, 416], "q = (0, 0, 1/2)": [32, 32, 32, 32, 53, 53, 72, 72, 74, 74, 95, 95, 110, 110, 133, 133, 143, 143, 155, 155, 186, 186, 214, 214, 264, 264, 265, 265, 266, 266, 272, 272, 296, 296, 299, 299, 307, 307, 320, 320, 323, 323, 326, 326, 337, 337, 342, 342, 344, 344, 350, 350, 366, 366, 377, 377, 402, 402, 417, 417], "q = (1/2, 0, 0)": [36, 36, 43, 43, 52, 52, 69, 69, 71, 71, 88, 88, 112, 112, 142, 142, 145, 145, 154, 154, 178, 178, 211, 211, 262, 262, 266, 266, 266, 266, 271, 271, 297, 297, 299, 299, 306, 306, 322, 322, 325, 325, 325, 325, 337, 337, 342, 342, 344, 344, 350, 350, 368, 368, 378, 378, 407, 407, 413, 413], "q = (0, 1/2, 0)": [98, 98, 102, 102, 116, 116, 128, 128, 139, 139, 145, 145, 157, 157, 162, 162, 183, 183, 200, 200, 228, 228, 233, 233, 252, 252, 256, 256, 260, 260, 262, 262, 282, 282, 282, 282, 302, 302, 308, 308, 326, 326, 329, 329, 341, 341, 341, 341, 357, 357, 360, 360, 373, 373, 376, 376, 401, 401, 407, 407], "q = (0, 1/2, 1/2)": [100, 100, 103, 103, 117, 117, 127, 127, 141, 141, 143, 143, 156, 156, 161, 161, 186, 186, 198, 198, 227, 227, 233, 233, 253, 253, 254, 254, 261, 261, 262, 262, 281, 281, 282, 282, 305, 305, 306, 306, 328, 328, 328, 328, 337, 337, 344, 344, 356, 356, 359, 359, 372, 372, 376, 376, 401, 401, 407, 407], "q = (1/2, 1/2, 0)": [101, 101, 101, 101, 123, 123, 123, 123, 140, 140, 140, 140, 160, 160, 160, 160, 192, 192, 192, 192, 230, 230, 230, 230, 254, 254, 254, 254, 261, 261, 261, 261, 282, 282, 282, 282, 306, 306, 306, 306, 327, 327, 327, 327, 341, 341, 341, 341, 358, 358, 358, 358, 374, 374, 374, 374, 404, 404, 404, 404], "q = (1/2, 1/2, 1/2)": [102, 102, 102, 102, 122, 122, 122, 122, 142, 142, 142, 142, 158, 158, 158, 158, 192, 192, 192, 192, 230, 230, 230, 230, 254, 254, 254, 254, 262, 262, 262, 262, 282, 282, 282, 282, 306, 306, 306, 306, 328, 328, 328, 328, 341, 341, 341, 341, 358, 358, 358, 358, 374, 374, 374, 374, 405, 405, 405, 405]}, "dispersion_cm-1": {"(ζ, 0, 0)": {"ζ = 0": [0, 0, 0, 31, 55, 65, 72, 73, 79, 80, 99, 104, 110, 121, 121, 123, 141, 144, 152, 158, 182, 188, 210, 214, 260, 263, 264, 264, 268, 269, 271, 272, 297, 297, 298, 299, 306, 308, 319, 322, 322, 323, 326, 328, 333, 340, 342, 342, 344, 345, 346, 352, 363, 372, 375, 383, 403, 407, 411, 416], "ζ = 1/4*": [19, 24, 28, 40, 50, 66, 68, 69, 72, 85, 91, 96, 103, 118, 131, 139, 141, 143, 154, 155, 181, 184, 210, 213, 261, 263, 264, 265, 267, 268, 271, 272, 297, 297, 298, 299, 306, 307, 320, 323, 323, 323, 327, 327, 334, 340, 341, 342, 344, 344, 347, 351, 364, 371, 376, 381, 404, 409, 409, 415], "ζ = 1/2": [36, 36, 43, 43, 52, 52, 69, 69, 71, 71, 88, 88, 112, 112, 142, 142, 145, 145, 154, 154, 178, 178, 211, 211, 262, 262, 266, 266, 266, 266, 271, 271, 297, 297, 299, 299, 306, 306, 322, 322, 325, 325, 325, 325, 337, 337, 342, 342, 344, 344, 350, 350, 368, 368, 378, 378, 407, 407, 413, 413]}, "(0, ζ, 0)": {"ζ = 0": [0, 0, 0, 31, 55, 65, 71, 73, 79, 80, 99, 104, 110, 121, 122, 125, 141, 144, 152, 158, 171, 188, 210, 214, 260, 263, 264, 266, 268, 268, 271, 272, 296, 297, 297, 299, 306, 308, 319, 321, 322, 323, 326, 328, 333, 339, 342, 342, 344, 345, 352, 363, 363, 372, 375, 382, 395, 407, 411, 416], "ζ = 1/4*": [57, 68, 70, 88, 93, 95, 111, 116, 118, 118, 126, 132, 142, 154, 157, 157, 170, 170, 174, 182, 193, 193, 196, 208, 250, 257, 260, 262, 266, 269, 269, 275, 287, 287, 288, 290, 300, 303, 313, 323, 325, 327, 329, 333, 337, 339, 341, 342, 356, 360, 360, 363, 365, 372, 375, 376, 391, 400, 401, 406], "ζ = 1/2": [98, 98, 102, 102, 116, 116, 128, 128, 139, 139, 145, 145, 157, 157, 162, 162, 183, 183, 200, 200, 228, 228, 233, 233, 252, 252, 256, 256, 260, 260, 262, 262, 282, 282, 282, 282, 302, 302, 308, 308, 326, 326, 329, 329, 341, 341, 341, 341, 357, 357, 360, 360, 373, 373, 376, 376, 401, 401, 407, 407]}, "(0, 0, ζ)": {"ζ = 0": [0, 0, 0, 31, 55, 65, 71, 73, 79, 81, 99, 104, 110, 121, 121, 122, 141, 144, 152, 158, 171, 203, 210, 214, 263, 264, 264, 265, 266, 268, 271, 272, 296, 297, 297, 300, 306, 308, 319, 321, 322, 323, 327, 328, 333, 339, 342, 342, 344, 345, 346, 352, 363, 372, 375, 382, 395, 407, 416, 417], "ζ = 1/4*": [16, 19, 26, 36, 46, 66, 69, 73, 77, 78, 94, 102, 106, 118, 123, 132, 141, 143, 155, 157, 174, 198, 211, 214, 263, 264, 265, 265, 266, 267, 271, 272, 296, 297, 298, 299, 306, 307, 319, 321, 322, 324, 325, 327, 335, 338, 342, 342, 344, 345, 347, 351, 363, 371, 374, 381, 398, 406, 416, 417], "ζ = 1/2": [32, 32, 32, 32, 53, 53, 72, 72, 74, 74, 95, 95, 110, 110, 133, 133, 143, 143, 155, 155, 186, 186, 214, 214, 264, 264, 265, 265, 266, 266, 272, 272, 296, 296, 299, 299, 307, 307, 320, 320, 323, 323, 326, 326, 337, 337, 342, 342, 344, 344, 350, 350, 366, 366, 377, 377, 402, 402, 417, 417]}}, "density_of_states": {"bin_width_cm-1": 25, "percent_of_modes": [0, 2, 3, 6, 7, 6, 7, 5, 4, 1, 13, 7, 8, 13, 11, 4, 5]}, "mean_frequency_cm-1": 249, "mean_frequency_by_element_cm-1": {"Ga": 184, "Rh": 200, "S": 287}, "debye_temperature_of_the_mean_frequency_K": 478, "widest_gap_cm-1": 16, "branch_groups": [{"branches": 24, "range_cm-1": [0, 233], "kinetic_energy_percent": {"Ga": 37, "Rh": 33, "S": 30}}, {"branches": 32, "range_cm-1": [249, 383], "kinetic_energy_percent": {"S": 80, "Rh": 13}}, {"branches": 4, "range_cm-1": [391, 417], "kinetic_energy_percent": {"S": 80, "Ga": 18}}], "zero_point_energy_meV_per_atom": 46.3, "vibrational_free_energy_meV_per_atom": {"50 K": 46, "100 K": 44, "200 K": 31, "298 K": 10, "600 K": -97, "1000 K": -296}, "vibrational_entropy_J_per_K_mol_atoms": {"50 K": 1.9, "100 K": 6.7, "200 K": 17.0, "298 K": 25.1, "600 K": 41.3, "1000 K": 53.8}, "isochoric_heat_capacity_J_per_K_mol_atoms": {"50 K": 3.9, "100 K": 10.5, "200 K": 18.8, "298 K": 21.8, "600 K": 24.1, "1000 K": 24.6}, "isochoric_specific_heat_at_298_K_J_per_g_K": 0.406, "mean_on_site_force_constant_N_per_m": {"Ga": 187, "Rh": 284, "S": 171}, "rms_displacement_along_one_axis_at_298_K_Å": {"Ga": 0.097, "Rh": 0.072, "S": 0.088}, "rms_displacement_along_one_axis_at_0_K_Å": {"Ga": 0.043, "Rh": 0.033, "S": 0.048}, "rms_displacement_by_axis_at_298_K_Å": {"Ga": {"a": 0.103, "b": 0.087, "c": 0.099}, "Rh": {"a": 0.074, "b": 0.066, "c": 0.076}, "S": {"a": 0.091, "b": 0.081, "c": 0.092}}}, "ground_state": {"method": "r²SCAN", "program": "dft", "energy_above_hull_meV_per_atom": 0, "magnetic_order": "none"}, "notes_on_the_results": {"notes": ["The zone's boundary is listed only where a wave doubles the cell. The softest mode there has 44% of its kinetic energy on Rh, 36% on S and 19% on Ga."]}, "run_times": {"this_property": ["r²SCAN single point (20 atoms, 64 k-points): 25 s on 4 vCPUs (AMD EPYC).", "r²SCAN single point, 82 runs: from 9 s (20 atoms, 64 k-points) to 46 s (40 atoms, 32 k-points) on 16 vCPUs, summing to 35 min.", "r²SCAN DFPT permittivity and Born charges with their ground state (20 atoms, 40 k-points, further k-points of its own for the field's response): 51 s on 16 vCPUs (AMD EPYC).", "phonopy, phonon spectrum and thermal properties from given force constants (20 atoms): 4 s on 4 vCPUs (AMD EPYC).", "phonopy, phonon density of states from given force constants (20 atoms): 2 s on 4 vCPUs (AMD EPYC).", "phonopy, phonon dispersion from given force constants (20 atoms): 2 s on 4 vCPUs (AMD EPYC).", "Together these used 9.7 vCPU-hours."]}}